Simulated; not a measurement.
{"formula": "TiPd3Au4", "space_group": "Immm", "property": "plasma frequency and Fermi velocity", "method": {"name": "r²SCAN", "program": "The DFT code and BoltzTraP2 26.3.1", "known_error": "In our tests on 28 metals, its plasma frequencies missed the measured ones by 13% in the median and were mostly too high, most of all in the magnets Fe and FeSn, at 1.7 and 2.6 times the measured."}, "notes": ["BoltzTraP2 interpolated the bands from 711 irreducible k-points. The sums over the Fermi surface are at 300 K, without spin–orbit coupling. The plasma frequency is Drude's, unscreened. All electrons are taken to have one mean free path λ, which isn't calculated. Correlations that make electrons heavier are left out."], "values": {"plasma_frequency_eV": 4.12, "rms_fermi_velocity_1e5_m_per_s": 5.33, "resistivity_times_mean_free_path_1e-16_ohm_m2": 16.7, "lowest_plasma_frequency_eV": 3.0, "highest_plasma_frequency_eV": 4.63, "resistivity_times_mean_free_path_along_best_axis_1e-16_ohm_m2": 13.4, "resistivity_times_mean_free_path_along_worst_axis_1e-16_ohm_m2": 32.4}, "structure": {"cell": {"a": 3.888, "b": 4.054, "c": 16.431}, "sites": [["Ti", "2a", 0, 0, 0], ["Pd", "2c", 0.5, 0.5, 0], ["Pd", "4j", 0.5, 0, 0.1157], ["Au", "4i", 0, 0, 0.2541], ["Au", "4j", 0.5, 0, 0.3812]], "relaxed_in": "r²SCAN", "starting_structure": "a guess, made by putting other elements into another crystal's structure, and relaxing or resizing it with learned potentials"}, "ground_state": {"method": "r²SCAN", "program": "dft", "energy_above_hull_meV_per_atom": 0, "magnetic_order": "none"}, "notes_on_the_results": {"notes": ["The plasma frequency is 4.63 eV along b, 4.54 along a and 3.00 along c, with a root mean square of 4.12. On their own k-mesh, these sums have 0.37 states per eV and atom at the Fermi level.", "The resistivity times λ is 13.4 × 10⁻¹⁶ Ω m² along b, 13.5 along a and 32.4 along c, with a harmonic mean of 16.7."]}, "run_times": {"this_property": ["r²SCAN single point with band energies (8 atoms, 392 k-points, bands at 110 k-points): 18 s on 4 vCPUs (AMD EPYC).", "r²SCAN single point with band energies, 4 runs (8 atoms, 392 k-points): from 12 s (bands at 282 k-points) to 24 s (bands at 711 k-points) on 16 vCPUs (AMD EPYC), summing to 61 s.", "BoltzTraP2, band interpolation and Boltzmann transport, 3 runs (8 atoms, 5 bands): from 7 s (110 irreducible k-points) to 9 s (711 irreducible k-points) on 4 vCPUs (AMD EPYC), summing to 24 s.", "Together these used 19 vCPU-minutes."]}}